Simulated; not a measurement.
{"formula": "La2Ni8As", "space_group": "Amm2", "property": "orbital make-up of the electronic states", "method": {"name": "r²SCAN, with Löwdin's projections of the states", "program": "our DFT code", "known_error": "In our tests on 61 crystals, our DFT code and VASP agreed within 0.05 eV on a centre and 1 point on a share nine times in ten, but another choice of orbitals often changes a share by 10 to 60% of itself, and typically moves a centre by 0.1 eV, or by 0.3 for an early metal's d and 0.7 for a metal's p."}, "notes": ["Our DFT code projects the states on free atoms' orbitals, made orthogonal by Löwdin's method, and our own script averages over energy, so counts and shares are approximate.", "A shell's centre is the mean energy of the middle 80% of its filled states, over all its element's atoms, and its marks are the means around their 10% and 90% points. Its count includes its share of the bonds, so a formally empty shell has one too.", "Energies are from the Fermi level, and states are counted down to −12 eV, or −17 for La 5d, As 4s and As 4p. A shell may have gaps between its marks, so its centre is a mean and needn't be a level. Weight in a distant band can pull a mark far out, and the centre too.", "Densities of states are of both spins, and are converged to about 5%, except beside narrow peaks and in dips. Those at the Fermi level are averaged over about 0.1 eV, so beside a steep edge they take in its tail.", "The rest of the states lies in shells that aren't named, such as most elements' outer s, or in no orbital, as between the atoms. Most metals' empty p shells aren't projected on, so their neighbours' counts and shares take in part of that weight.", "The d shell of La is wide enough to take in part of the neighbours' states, so its weight in the filled states and at the Fermi level can be too high.", "The f shell of La is empty in the free atom, so its count is mixed in from other states, and its weight in the filled states and at the Fermi level depends much on the projection."], "caution": "The crystal's structure or ground state is in some doubt; see the notes after the results.", "values": {"filled_shells": {"La 5d": {"electrons_per_atom": 2.5, "centre_eV": -2.82, "lower_mark_eV": -5.8, "upper_mark_eV": -0.8}, "La 4f": {"electrons_per_atom": 0.2, "centre_eV": -1.79, "lower_mark_eV": -3.6, "upper_mark_eV": -0.5}, "Ni 3d": {"electrons_per_atom": 8.8, "centre_eV": -1.84, "lower_mark_eV": -3.3, "upper_mark_eV": -0.6}, "As 4s": {"electrons_per_atom": 1.6, "centre_eV": -12.24, "lower_mark_eV": -13.0, "upper_mark_eV": -8.0}, "As 4p": {"electrons_per_atom": 3.8, "centre_eV": -4.55, "lower_mark_eV": -6.2, "upper_mark_eV": -1.4}}, "states_at_the_fermi_level_per_eV_per_atom": 0.68, "mean_states_per_eV_per_atom_in_ranges_from_the_fermi_level": {"−1.5 to 0 eV": 1.95, "−0.3 to 0 eV": 0.78, "0 to 0.3 eV": 0.62, "0 to 1.5 eV": 0.56}, "shares_at_the_fermi_level_percent": {"Ni 3d": 74, "La 5d": 9, "As 4p": 4, "La 4f": 1, "the rest": 11}, "states_at_the_fermi_level_per_eV_per_atom_of_its_element": {"La 5d": 0.33, "La 4f": 0.044, "Ni 3d": 0.69, "As 4s": 0.033, "As 4p": 0.29}}, "structure": {"cell": {"a": 3.975, "b": 16.729, "c": 4.932}, "sites": [["La", "4d", 0, 0.123, 0], ["Ni", "2a", 0, 0, 0.4757], ["Ni", "2b", 0.5, 0, 0.1898], ["Ni", "4d", 0, 0.2091, 0.498], ["Ni", "4e", 0.5, 0.1222, 0.4905], ["Ni", "4e", 0.5, 0.2498, 0.2454], ["As", "2b", 0.5, 0, 0.7186]], "relaxed_in": "r²SCAN", "starting_structure": "a guess, made by putting other elements into a structure that a learned potential had relaxed, and scaling its cell"}, "ground_state": {"method": "r²SCAN", "program": "our DFT code", "energy_above_hull_meV_per_atom": 83, "magnetic_order": "antiferromagnetic", "kind_of_order_is_decided_in_this_method": false}, "notes_on_the_results": {"notes": ["Within 1.5 eV of the Fermi level the density of states, per eV and atom and averaged over about 0.1 eV, is highest (2.82) at −1.00 eV. Within 1.5 eV of the Fermi level it is lowest (0.42) at +0.60 eV.", "The remaining notes are on the crystal's structure and ground state.", "The magnetic order is undecided, since the lowest states are too close to rank with confidence. DFT often gives a metal weak moments that the real one lacks, so this one's may not be real."]}, "run_times": {"this_property": ["Our DFT code, r²SCAN single point with density of states (22 atoms, 189 k-points, 884-point k-mesh for the density of states, spin-polarised): 15 min on 16 vCPUs (Intel Xeon)."]}}